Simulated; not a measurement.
{"series": "The 180° wall on (100), with the tetragonal pattern reversed and the polar layers in register, moving so that the threefold oxygens pass through the cations' plane, into the next tetrahedron along c, with La in place of a cation paired with a vacancy of O, with a charge of +1, at (0, 0, 0) and (−0.25, −0.25, 0.25) of the non-polar parent's cell, in a supercell of 192 sites", "what_changes": "the crystal", "about": "These values are gathered from the members' own records, and the series may have further members that aren't given here. A pair of members is compared in the methods that have both. The methods disagree on it if two put it in opposite orders, each by more than any stated margin, and it's otherwise too close to tell if one is within that margin. Signs are counted likewise. A percentage is null where the mean size is within the margin. Agreement between methods doesn't show that they're right.", "quantities": [{"quantity": "the defect's binding energy to the wall, in eV", "methods_and_checks": ["Plane-wave PAW DFT at 0 K in the DFT code. The structures are r²SCAN+rVV10's, and the other methods are single points on those, scaled to their own lattices. No measured binding energy was found. In cells of 1.5 to 2.25 times the area, those of 54 cases in wurtzites changed on average by 7% of their mean size (one more took another form), three in PbTiO₃ by 27% and nine in HfO₂ by 23%."], "members": [{"member": "HfO₂", "note": "From 2 of its places all or part of the flat wall leant or moved, as it relaxed or in the search for lower forms. At its lowest place the wall is partway through a step. Holding it there costs more for a larger area, so the binding depends on the defects' spacing.", "r²SCAN+rVV10": 1.074, "r²SCAN": 1.119, "PBEsol": 1.018, "LDA": 1.001, "HSE06": 1.182}, {"member": "Hf₀.₅Zr₀.₅O₂ (ordered, in planes that alternate along c)", "note": "At 2 of its places the flat wall was no minimum, and all or part of it moved with no barrier. At its lowest place the wall is partway through a step. Holding it there costs more for a larger area, so the binding depends on the defects' spacing.", "r²SCAN+rVV10": 1.035, "r²SCAN": 1.08, "PBEsol": 0.979, "LDA": 0.966, "HSE06": 1.15}, {"member": "ZrO₂", "note": "From 2 of its places all or part of the flat wall leant or moved, as it relaxed or in the search for lower forms. At its lowest place the wall is partway through a step. Holding it there costs more for a larger area, so the binding depends on the defects' spacing.", "r²SCAN+rVV10": 0.989, "r²SCAN": 1.038, "PBEsol": 0.94, "LDA": 0.927, "HSE06": 1.12}], "agreement": {"margin": 0.02, "all methods": {"on_each_member's_sign": {"agree": 3, "disagree": 0}, "on_each_pair's_order": {"agree": 3, "disagree": 0}}, "r²SCAN against r²SCAN+rVV10": {"on_each_member's_sign": {"agree": 3, "disagree": 0}, "on_each_pair's_order": {"agree": 3, "disagree": 0}, "mean_difference": 0.0463, "mean_absolute_difference_as_percent_of_the_mean_size": 4.5, "mean_absolute_difference_in_changes_between_members_as_percent_of_their_mean_size": 4.7}, "PBEsol against r²SCAN+rVV10": {"on_each_member's_sign": {"agree": 3, "disagree": 0}, "on_each_pair's_order": {"agree": 3, "disagree": 0}, "mean_difference": -0.0537, "mean_absolute_difference_as_percent_of_the_mean_size": 5.2, "mean_absolute_difference_in_changes_between_members_as_percent_of_their_mean_size": 8.2}, "LDA against r²SCAN+rVV10": {"on_each_member's_sign": {"agree": 3, "disagree": 0}, "on_each_pair's_order": {"agree": 3, "disagree": 0}, "mean_difference": -0.068, "mean_absolute_difference_as_percent_of_the_mean_size": 6.6, "mean_absolute_difference_in_changes_between_members_as_percent_of_their_mean_size": 12.9}, "HSE06 against r²SCAN+rVV10": {"on_each_member's_sign": {"agree": 3, "disagree": 0}, "on_each_pair's_order": {"agree": 3, "disagree": 0}, "mean_difference": 0.118, "mean_absolute_difference_as_percent_of_the_mean_size": 11.4, "mean_absolute_difference_in_changes_between_members_as_percent_of_their_mean_size": 27.1}}}, {"quantity": "the highest climb to pass the defect, in the harder direction, less the clean wall's barrier, in eV", "methods_and_checks": ["Plane-wave PAW DFT at 0 K in the DFT code. The structures are r²SCAN+rVV10's, and the other methods are single points on those, scaled to their own lattices. These barriers are for a periodic cell, and none has been checked against a measurement. In AlN eight defects' effects on one changed by 100% of their mean size, on average, in a cell of twice the area."], "members": [{"member": "HfO₂", "note": "From 2 of its places all or part of the flat wall leant or moved, as it relaxed or in the search for lower forms. At its lowest place the wall is partway through a step. Holding it there costs more for a larger area, so the binding depends on the defects' spacing. Band 2 has a well on its way. Between its images the highest climbs, upwards and downwards, are 0.20 and 1.30 eV in r²SCAN+rVV10, while the other values count only its top and its ends. Switching carries one part of the defect along, and a wall that leaves it behind wasn't calculated.", "r²SCAN+rVV10": 1.206, "r²SCAN": 1.246, "PBEsol": 1.129, "LDA": 1.106, "HSE06": 1.31}, {"member": "Hf₀.₅Zr₀.₅O₂ (ordered, in planes that alternate along c)", "note": "At 2 of its places the flat wall was no minimum, and all or part of it moved with no barrier. At its lowest place the wall is partway through a step. Holding it there costs more for a larger area, so the binding depends on the defects' spacing. Band 2 has a well on its way. Between its images the highest climbs, upwards and downwards, are 0.25 and 1.26 eV in r²SCAN+rVV10, while the other values count only its top and its ends. Switching carries one part of the defect along, and a wall that leaves it behind wasn't calculated.", "r²SCAN+rVV10": 1.155, "r²SCAN": 1.199, "PBEsol": 1.084, "LDA": 1.067, "HSE06": 1.267}, {"member": "ZrO₂", "note": "From 2 of its places all or part of the flat wall leant or moved, as it relaxed or in the search for lower forms. At its lowest place the wall is partway through a step. Holding it there costs more for a larger area, so the binding depends on the defects' spacing. Band 2 has a well on its way. Between its images the highest climbs, upwards and downwards, are 0.22 and 1.20 eV in r²SCAN+rVV10, while the other values count only its top and its ends. Switching carries one part of the defect along, and a wall that leaves it behind wasn't calculated.", "r²SCAN+rVV10": 1.127, "r²SCAN": 1.17, "PBEsol": 1.062, "LDA": 1.043, "HSE06": 1.255}], "agreement": {"margin": 0.02, "all methods": {"on_each_member's_sign": {"agree": 3, "disagree": 0}, "on_each_pair's_order": {"agree": 2, "disagree": 0, "too_close_to_tell": 1}}, "r²SCAN against r²SCAN+rVV10": {"on_each_member's_sign": {"agree": 3, "disagree": 0}, "on_each_pair's_order": {"agree": 3, "disagree": 0}, "mean_difference": 0.0423, "mean_absolute_difference_as_percent_of_the_mean_size": 3.6, "mean_absolute_difference_in_changes_between_members_as_percent_of_their_mean_size": 5.1}, "PBEsol against r²SCAN+rVV10": {"on_each_member's_sign": {"agree": 3, "disagree": 0}, "on_each_pair's_order": {"agree": 3, "disagree": 0}, "mean_difference": -0.071, "mean_absolute_difference_as_percent_of_the_mean_size": 6.1, "mean_absolute_difference_in_changes_between_members_as_percent_of_their_mean_size": 15.2}, "LDA against r²SCAN+rVV10": {"on_each_member's_sign": {"agree": 3, "disagree": 0}, "on_each_pair's_order": {"agree": 3, "disagree": 0}, "mean_difference": -0.0907, "mean_absolute_difference_as_percent_of_the_mean_size": 7.8, "mean_absolute_difference_in_changes_between_members_as_percent_of_their_mean_size": 20.3}, "HSE06 against r²SCAN+rVV10": {"on_each_member's_sign": {"agree": 3, "disagree": 0}, "on_each_pair's_order": {"agree": 2, "disagree": 0, "too_close_to_tell": 1}, "mean_difference": 0.115, "mean_absolute_difference_as_percent_of_the_mean_size": 9.9, "mean_absolute_difference_in_changes_between_members_as_percent_of_their_mean_size": 30.4}}}]}